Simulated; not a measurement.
{"formula": "Pb3AtBr5", "space_group": "C2/m", "property": "Bader charges", "method": {"name": "r²SCAN+rVV10, with Bader's analysis of the density", "program": "our DFT code", "known_error": "In our tests on over 100 crystals, our DFT code's and VASP's mean charges of an element differed by 0.01 e in the median, and by about 0.3 e at most, in perchlorates, where our DFT code's match a calculation with all the electrons."}, "notes": ["Sites are numbered by element in the order of the structure's list, and are given only where an element's atoms differ by 0.05 e or more.", "A Bader charge is not an oxidation state: in a salt it's usually smaller, and in an alloy it also counts how the atoms share the space.", "Our own script averages the atoms' charges, and gives any maximum of the density on a bond between two like atoms of a non-metal or metalloid to those atoms.", "The values leave out spin–orbit coupling.", "The remaining notes are on the crystal's structure and ground state.", "Nearly all the compounds of At from which the hull is built are copies of like elements' compounds, so a missing competing phase is likelier than usual.", "Spin–orbit coupling, left out unless a result names it, is strong in At. In our r²SCAN tests it raised four astatides' formation energies by 0.2 eV per At atom, lowered KAtF₄'s by as much, and narrowed the astatides' gaps by up to 0.9 eV.", "Without spin–orbit coupling, the gap in r²SCAN+rVV10 of a halide of Tl or Pb is typically about 10% too narrow.", "With spin–orbit coupling a gap in r²SCAN+rVV10 is usually too narrow, so it needn't be nearer the real one than the gap without."], "structure": {"cell": {"a": 13.889, "b": 9.878, "c": 11.208, "beta": 113.58}, "sites": [["Pb", "2a", 0, 0, 0], ["Pb", "2c", 0, 0, 0.5], ["Pb", "4i", 0.3289, 0, 0.8311], ["Pb", "4i", 0.3563, 0, 0.3189], ["At", "4i", 0.1226, 0, 0.3134], ["Br", "4g", 0, 0.3058, 0], ["Br", "4i", 0.2291, 0, 0.0242], ["Br", "4i", 0.4099, 0, 0.6113], ["Br", "8j", 0.1553, 0.1972, 0.6845]], "relaxed_in": "r²SCAN+rVV10", "starting_structure": "a guess, made by putting other elements into another crystal's structure, with its cell estimated from like compounds, by learned potentials and a fit to DFT's volumes"}, "values": {"mean_charges_e": {"Pb": 1.17, "At": -0.41, "Br": -0.62}, "charges_of_unlike_sites_e": {"Pb1": 1.12, "Pb2": 1.11, "Pb3": 1.24, "Pb4": 1.17}, "mean_basin_volumes_Å3": {"Pb": 26.3, "At": 55.2, "Br": 42.6}}, "ground_state": {"method": "r²SCAN+rVV10", "program": "our DFT code", "energy_above_hull_meV_per_atom": 74, "magnetic_order": "none"}, "run_times": {"this_property": ["Our DFT code, r²SCAN+rVV10 single point with Bader charges (18 atoms, 60 k-points): 15 s on 16 vCPUs (AMD EPYC)."]}}